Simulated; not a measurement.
{"series": "Paramagnetic pairs with Mg on a site of Si in α-quartz SiO₂, at the charge +2", "what_changes": "its partner (a small v is a vacancy)", "about": "These values are gathered from the members' own records, and the series may have further members that aren't given here. A pair of members is compared in the methods that have both. The methods disagree on it if two put it in opposite orders, each by more than any stated margin, and it's otherwise too close to tell if one is within that margin. Signs are counted likewise. A percentage is null where the mean size is within the margin. Agreement between methods doesn't show that they're right.", "quantities": [{"quantity": "the principal hyperfine coupling of ¹⁷O, for the shell and along the axis where it's largest in HSE06, in MHz", "methods_and_checks": ["These are calculated by DFT in VASP, in HSE06, a dielectric-dependent PBE0, r²SCAN and PBEsol, all at HSE06's static structure, with no spin–orbit coupling. Even in the hybrids, a small isotropic part can be off by tens of per cent or more for that reason, as each record's tests on radicals show. Each cell has one k-point. For the same spin density a coupling goes as 1/S. Against measured couplings, HSE06's median error in size was 7% for nuclei other than transition-metal guests' own, which passed our check, and 39% for those, which missed it: d³ and d⁵ ions were too small, and the d⁷ and d⁸ ions of Co, Ni and Cu too large."], "members": [{"member": "Cu_i, S = 3/2", "note": "another state is close; the PAW file's error in its metal's a is large", "HSE06": -101.0, "DD-PBE0": -110.0, "r²SCAN": -108.0, "PBEsol": -68.5}, {"member": "N_O, S = 1/2", "HSE06": -96.9, "DD-PBE0": -94.4, "r²SCAN": -107.0, "PBEsol": -98.0}], "agreement": {"margin": 1.0, "all methods": {"on_each_member's_sign": {"agree": 2, "disagree": 0}, "on_each_pair's_order": {"agree": 0, "disagree": 1}}, "DD-PBE0 against HSE06": {"on_each_member's_sign": {"agree": 2, "disagree": 0}, "on_each_pair's_order": {"agree": 1, "disagree": 0}, "mean_difference": -3.25, "mean_absolute_difference_as_percent_of_the_mean_size": 5.8, "mean_absolute_difference_in_changes_between_members_as_percent_of_their_mean_size": 280.5}, "r²SCAN against HSE06": {"on_each_member's_sign": {"agree": 2, "disagree": 0}, "on_each_pair's_order": {"agree": 0, "disagree": 0, "too_close_to_tell": 1}, "mean_difference": -8.55, "mean_absolute_difference_as_percent_of_the_mean_size": 8.6, "mean_absolute_difference_in_changes_between_members_as_percent_of_their_mean_size": 75.6}, "PBEsol against HSE06": {"on_each_member's_sign": {"agree": 2, "disagree": 0}, "on_each_pair's_order": {"agree": 0, "disagree": 1}, "mean_difference": 15.7, "mean_absolute_difference_as_percent_of_the_mean_size": 17.0, "mean_absolute_difference_in_changes_between_members_as_percent_of_their_mean_size": 819.5}}}, {"quantity": "the principal hyperfine coupling of ²⁹Si, for the shell and along the axis where it's largest in HSE06, in MHz", "methods_and_checks": ["These are calculated by DFT in VASP, in HSE06, a dielectric-dependent PBE0, r²SCAN and PBEsol, all at HSE06's static structure, with no spin–orbit coupling. Even in the hybrids, a small isotropic part can be off by tens of per cent or more for that reason, as each record's tests on radicals show. Each cell has one k-point. For the same spin density a coupling goes as 1/S. Against measured couplings, HSE06's median error in size was 7% for nuclei other than transition-metal guests' own, which passed our check, and 39% for those, which missed it: d³ and d⁵ ions were too small, and the d⁷ and d⁸ ions of Co, Ni and Cu too large."], "members": [{"member": "Cu_i, S = 3/2", "note": "another state is close; the PAW file's error in its metal's a is large", "HSE06": 11.7, "DD-PBE0": 11.9, "r²SCAN": 11.9, "PBEsol": 10.3}, {"member": "N_O, S = 1/2", "HSE06": -92.5, "DD-PBE0": -85.2, "r²SCAN": -97.8, "PBEsol": -107.0}], "agreement": {"margin": 1.0, "all methods": {"on_each_member's_sign": {"agree": 2, "disagree": 0}, "on_each_pair's_order": {"agree": 1, "disagree": 0}}, "DD-PBE0 against HSE06": {"on_each_member's_sign": {"agree": 2, "disagree": 0}, "on_each_pair's_order": {"agree": 1, "disagree": 0}, "mean_difference": 3.75, "mean_absolute_difference_as_percent_of_the_mean_size": 7.2, "mean_absolute_difference_in_changes_between_members_as_percent_of_their_mean_size": 6.8}, "r²SCAN against HSE06": {"on_each_member's_sign": {"agree": 2, "disagree": 0}, "on_each_pair's_order": {"agree": 1, "disagree": 0}, "mean_difference": -2.55, "mean_absolute_difference_as_percent_of_the_mean_size": 5.3, "mean_absolute_difference_in_changes_between_members_as_percent_of_their_mean_size": 5.3}, "PBEsol against HSE06": {"on_each_member's_sign": {"agree": 2, "disagree": 0}, "on_each_pair's_order": {"agree": 1, "disagree": 0}, "mean_difference": -7.95, "mean_absolute_difference_as_percent_of_the_mean_size": 15.3, "mean_absolute_difference_in_changes_between_members_as_percent_of_their_mean_size": 12.6}}}]}